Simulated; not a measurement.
{"formula": "FrLa(SeO3)2", "space_group": "C2/c", "property": "Bader charges", "method": {"name": "r²SCAN, with Bader's analysis of the density", "program": "our DFT code", "known_error": "In our tests on over 100 crystals, our DFT code's and VASP's mean charges of an element differed by 0.01 e in the median, and by about 0.3 e at most, in perchlorates, where our DFT code's match a calculation with all the electrons."}, "notes": ["A Bader charge is not an oxidation state: in a salt it's usually smaller, and in an alloy it also counts how the atoms share the space.", "Our own script averages the atoms' charges, and gives any maximum of the density on a bond between two like atoms of a non-metal or metalloid to those atoms.", "The values leave out spin–orbit coupling.", "The remaining notes are on the crystal's structure and ground state.", "Nearly all the compounds of Fr from which the hull is built are copies of like elements' compounds, so a missing competing phase is likelier than usual.", "The gap in r²SCAN is typically 20 to 30% too narrow, by our tests."], "structure": {"cell": {"a": 9.138, "b": 10.927, "c": 8.118, "beta": 109.86}, "sites": [["Fr", "4e", 0, 0.1651, 0.25], ["La", "4e", 0, 0.5612, 0.25], ["Se", "8f", 0.2078, 0.1175, 0.8021], ["O", "8f", 0.0981, 0.3926, 0.0665], ["O", "8f", 0.1771, 0.267, 0.7482], ["O", "8f", 0.2329, 0.0496, 0.626]], "relaxed_in": "r²SCAN", "starting_structure": "a guess, made by putting other elements into another crystal's structure, with its cell estimated from like compounds, by learned potentials and a fit to DFT's volumes"}, "values": {"mean_charges_e": {"Fr": 0.9, "La": 2.29, "Se": 2.0, "O": -1.2}, "mean_basin_volumes_Å3": {"Fr": 38.5, "La": 18.7, "Se": 16.2, "O": 16.8}}, "ground_state": {"method": "r²SCAN", "program": "our DFT code", "energy_above_hull_meV_per_atom": 2, "magnetic_order": "none"}, "run_times": {"this_property": ["Our DFT code, r²SCAN single point with Bader charges (20 atoms, 96 k-points): 23 s on 16 vCPUs (Intel Xeon)."]}}